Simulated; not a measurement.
{"material": "P2₁/c LaTaO₄(100) on P-43m Cu₃TaS₄(110)", "family": "junctions of semiconductors and insulators", "design": {"substrate": "Cu3TaS4", "film": "LaTaO4", "fit": 1}, "method": "One abrupt interface between two stoichiometric slabs in vacuum, at 0 K, with the film strained to the substrate. Indices are on the axes of each space group's standard setting. Each crystal was relaxed beforehand in r²SCAN+rVV10 in VASP. The learned potential PET-MAD ranked its faces and endings, and with D3 chose the arrangement, and but for magnetic metals and some other magnets set the film's thinning and inner displacements and each slab's far face, which DFT holds as they are. r²SCAN+rVV10 in our DFT code (PAW, 480 eV, dipole correction) relaxed up to 6 Å on each side of the interface, and the same atoms of each slab alone, for up to three pairs of endings. The values are those of the pair with the highest work of separation less the cost of its two cuts, which is the potential's less what the bare slabs gain in DFT. Band edges are those of the unstrained bulk crystals in HSE06, plus any spin–orbit shift from r²SCAN in VASP, lined up by the atoms' potentials in each slab's middle, and followed to the interface along any field there.", "check_against_measurements": {"summary": "The valence offsets were compared with published measurements on 103 pairs, whatever face was measured, and the conduction offsets on 40, many of them derived from measured gaps. They were 0.91 and 0.93 eV off (root mean square). Half of the valence offsets were within 0.38 eV, but 19 missed by over 1 eV, and the worst by 3.9 eV. Sorted afterwards, those with a face that is said to be made neutral by a partly filled plane, or with a warning of a field, did no better than predicting no change, and those with a gap of over 6 eV were about 1.2 eV off. The work and the dipole are unchecked. About a fifth of the library was added after this comparison: most of its magnets, ordered alloys and semimetals, every crystal of over 24 atoms, and those with Pr, Nd or a noble gas.", "properties": {"valence offset": {"bar": "missed, with a mean error in a change of 0.92 eV, against a bar of 0.35 and 1.76 for predicting no change", "least_change_taken_as_resolved": "0.95 eV"}, "conduction offset": {"bar": "missed, with a mean error in a change of 0.70 eV, against a bar of 0.35 and 1.42 for predicting no change", "least_change_taken_as_resolved": "0.95 eV"}}}, "warnings": ["Nothing tests how far the two crystals would react in time, or whether this interface could be grown. Other faces, endings or oxygen contents can give very different values."], "caution": "Some of these results are doubtful; see the notes after them.", "substrate": {"formula": "Cu3TaS4", "space_group": "P-43m", "lattice_lengths_A": [5.448, 5.448, 5.448], "face": "(110)", "cells_in_the_ending": 1, "outer_planes_before_relaxing": "CuS, CuTaS₂ at 1.9 Å (the cut goes through a plane of Cu₂S₂, and leaves it partly filled, with CuS)", "on_the_relaxed_bare_face": "each element's outermost atom lies at a depth of 0.0 Å for S, 0.4 Å for Cu and 1.8 Å for Ta", "hse06_gap_eV": 2.85, "r2scan_rvv10_gap_without_spin_orbit_coupling_eV": 2.06, "spin_orbit_coupling_included": true, "bare_ionisation_energy_eV": 5.61, "bare_electron_affinity_eV": 2.76}, "film": {"formula": "LaTaO4", "space_group": "P2_1/c", "lattice_lengths_A": [7.617, 5.561, 7.799], "face": "(100)", "cells_in_the_ending": 1, "outer_planes_before_relaxing": "La₂O₂, O₂ at 0.3 Å, Ta₂O₂ at 1.6 Å, O₂ at 2.5 Å", "on_the_relaxed_bare_face": "each element's outermost atom lies at a depth of 0.0 Å for O, 0.5 Å for La and 1.5 Å for Ta", "note": "The lattice lengths are the unstrained crystal's, and the bare levels the strained film's.", "hse06_gap_eV": 5.0, "r2scan_rvv10_gap_without_spin_orbit_coupling_eV": 3.98, "spin_orbit_coupling_included": true, "bare_ionisation_energy_eV": 6.49, "bare_electron_affinity_eV": 1.49}, "fit": "1 cell of LaTaO₄(100) on 1 of Cu₃TaS₄(110), with [010] along [001], in 42.0 Å² and 112 atoms; the film is strained by −1.2% and −2.0% in the plane and +1.6% along its normal", "values": {"valence_offset_eV": -1.9, "conduction_offset_eV": 0.26, "work_of_separation_J_per_m2": 0.87, "shortest_distance_across_A": 1.96, "interface_dipole_eV": -1.02, "alignment": "straddling (type I), with the lower conduction edge in Cu₃TaS₄ and the higher valence edge in Cu₃TaS₄"}, "standard_errors": {}, "definitions": {"valence_offset_eV": "The film's valence edge less the substrate's.", "conduction_offset_eV": "The film's conduction edge less the substrate's.", "work_of_separation_J_per_m2": "The energy to part the interface into two relaxed slabs, with the film still strained.", "shortest_distance_across_A": "The shortest distance between an atom of the substrate and one of the film.", "interface_dipole_eV": "How far joining raises the film's levels against the substrate's, from where a common vacuum level puts them."}, "search": ["the learned potential PET-MAD, with D3's dispersion, relaxed 32 placings, and has a work of separation of 0.94 J/m² for this one", "Cu₃TaS₄ ends, before relaxing and in one cell of its face, in CuS, CuTaS₂ at 1.9 Å (the cut goes through a plane of Cu₂S₂, and leaves it partly filled, with CuS)", "LaTaO₄ ends, before relaxing and in one cell of its face, in La₂O₂, O₂ at 0.3 Å, Ta₂O₂ at 1.6 Å, O₂ at 2.5 Å"], "other_endings": [], "bonding": "shortest distance across 1.96 Å (O–Cu, the film's atom first); contacts within 1.17 times their covalent radii and 0.7 Å of both atoms' shortest: O–Cu 2.4 per nm² at 1.96 Å, La–S 4.8 per nm² at 2.95–3.65 Å", "structure": {"cell_A": [[5.448, 0.0, 0.0], [0.0, 7.705, 0.0], [0.0, 0.0, 56.0]], "symbols": "Cu S Cu Ta S S S Cu Cu S Cu Ta S S S Cu Cu S Cu Ta S S S Cu Cu S Cu Ta S S S Cu Cu S Cu Ta S S S Cu O O La La O O Ta Ta O O O O O O O O Ta Ta O O La La O O O O La La O O Ta Ta O O O O O O O O Ta Ta O O La La O O O O La La O O Ta Ta O O O O O O O O Ta Ta O O La La O O", "substrate_atoms": 40, "positions_from_the_learned_potential_A": [[2.97, 6.0, 7.68], [4.17, 4.21, 7.23], [0.02, 3.92, 9.14], [2.74, 3.85, 9.04], [1.4, 5.8, 9.23], [1.37, 2.04, 9.09], [4.04, 3.8, 10.96], [2.65, 1.92, 11.0], [2.78, 5.72, 11.08], [4.05, 7.7, 11.08], [0.0, 0.0, 12.96], [2.72, 0.0, 12.96], [1.39, 1.89, 12.96], [1.39, 5.82, 12.96], [4.06, 0.0, 14.84], [2.72, 5.78, 14.88], [2.72, 1.93, 14.88], [4.06, 3.85, 14.92], [0.0, 3.85, 16.81], [2.72, 3.85, 16.81], [1.39, 5.74, 16.81], [1.39, 1.97, 16.81], [4.06, 3.85, 18.7], [2.72, 1.93, 18.74], [2.72, 5.78, 18.74], [4.06, 0.0, 18.78], [0.0, 0.0, 20.66], [2.72, 0.0, 20.66], [1.39, 1.89, 20.66], [1.39, 5.82, 20.66], [4.06, 0.01, 22.55], [2.71, 5.8, 22.61], [2.7, 1.93, 22.58], [4.0, 3.87, 22.58], [0.07, 3.91, 24.3], [2.76, 3.83, 24.53], [1.52, 5.8, 24.61], [1.38, 1.99, 24.48], [4.27, 3.84, 26.21], [3.04, 5.82, 26.32], [4.18, 7.46, 48.77], [1.35, 3.6, 48.77], [2.67, 5.71, 48.3], [2.86, 1.86, 48.3], [1.43, 0.03, 48.43], [4.11, 3.89, 48.43], [5.39, 7.54, 47.26], [0.14, 3.69, 47.26], [5.01, 1.76, 47.18], [0.52, 5.61, 47.18], [1.88, 3.04, 46.33], [3.66, 6.89, 46.33], [0.94, 0.07, 45.53], [4.6, 3.92, 45.53], [3.26, 1.4, 44.68], [2.27, 5.25, 44.68], [2.88, 3.35, 44.67], [2.66, 7.2, 44.67], [1.46, 3.11, 43.38], [4.07, 6.96, 43.38], [0.16, 5.17, 43.3], [5.37, 1.31, 43.29], [4.04, 3.4, 43.05], [1.49, 7.26, 43.04], [4.22, 1.19, 41.23], [1.32, 5.04, 41.23], [2.65, 7.13, 40.98], [2.89, 3.28, 40.98], [1.35, 1.49, 40.89], [4.19, 5.34, 40.89], [5.39, 1.28, 39.6], [0.14, 5.13, 39.6], [5.0, 3.21, 39.59], [0.53, 7.06, 39.59], [1.88, 4.55, 38.76], [3.66, 0.7, 38.76], [0.93, 1.54, 37.92], [4.6, 5.39, 37.92], [3.26, 2.88, 37.1], [2.27, 6.73, 37.1], [2.86, 4.8, 37.09], [2.67, 0.95, 37.09], [1.46, 4.6, 35.8], [4.07, 0.74, 35.79], [0.16, 6.66, 35.71], [5.37, 2.8, 35.71], [4.04, 4.89, 35.46], [1.49, 1.04, 35.46], [4.22, 2.68, 33.64], [1.32, 6.53, 33.64], [2.65, 0.92, 33.39], [2.89, 4.77, 33.39], [1.35, 2.98, 33.3], [4.19, 6.83, 33.31], [5.39, 2.73, 32.01], [0.13, 6.61, 31.98], [4.99, 4.7, 31.97], [0.5, 0.83, 32.02], [1.81, 6.1, 31.03], [3.62, 2.24, 31.23], [1.07, 3.08, 30.49], [4.56, 6.82, 30.33], [3.2, 4.49, 29.36], [2.14, 0.61, 29.41], [2.87, 6.49, 29.37], [2.78, 2.49, 29.43], [1.41, 6.2, 28.09], [4.41, 2.12, 28.6], [0.43, 0.63, 27.6], [0.11, 4.42, 28.76], [4.0, 6.76, 27.76], [1.6, 2.72, 27.92]], "relaxed_positions_A": [[2.97, 6.0, 7.68], [4.17, 4.21, 7.23], [0.02, 3.92, 9.14], [2.74, 3.85, 9.04], [1.4, 5.8, 9.23], [1.37, 2.04, 9.09], [4.04, 3.8, 10.96], [2.65, 1.92, 11.0], [2.78, 5.72, 11.08], [4.05, 7.7, 11.08], [0.0, 0.0, 12.96], [2.72, 0.0, 12.96], [1.39, 1.89, 12.96], [1.39, 5.82, 12.96], [4.06, 0.0, 14.84], [2.72, 5.78, 14.88], [2.72, 1.93, 14.88], [4.06, 3.85, 14.92], [0.0, 3.85, 16.81], [2.72, 3.85, 16.81], [1.39, 5.74, 16.81], [1.39, 1.97, 16.81], [4.06, 3.85, 18.7], [2.72, 1.93, 18.74], [2.72, 5.78, 18.74], [4.06, 0.0, 18.78], [0.0, 0.0, 20.66], [2.72, 0.0, 20.66], [1.39, 1.89, 20.66], [1.39, 5.82, 20.66], [4.07, 0.01, 22.54], [2.74, 5.79, 22.61], [2.71, 1.93, 22.58], [4.03, 3.86, 22.57], [0.09, 3.92, 24.33], [2.78, 3.82, 24.53], [1.56, 5.8, 24.62], [1.38, 1.98, 24.47], [4.27, 3.84, 26.22], [3.06, 5.8, 26.36], [4.14, 7.5, 48.82], [1.31, 3.64, 48.82], [2.63, 5.75, 48.35], [2.82, 1.9, 48.35], [1.39, 0.07, 48.48], [4.07, 3.93, 48.47], [5.35, 7.58, 47.31], [0.1, 3.73, 47.31], [4.97, 1.8, 47.23], [0.48, 5.65, 47.23], [1.84, 3.08, 46.38], [3.62, 6.93, 46.38], [0.9, 0.11, 45.58], [4.56, 3.96, 45.58], [3.22, 1.44, 44.73], [2.23, 5.29, 44.73], [2.84, 3.39, 44.72], [2.62, 7.24, 44.72], [1.42, 3.15, 43.43], [4.03, 7.0, 43.43], [0.12, 5.21, 43.34], [5.33, 1.35, 43.34], [4.0, 3.44, 43.09], [1.45, 7.3, 43.09], [4.18, 1.23, 41.28], [1.28, 5.08, 41.28], [2.61, 7.17, 41.03], [2.85, 3.32, 41.03], [1.31, 1.53, 40.94], [4.15, 5.38, 40.94], [5.35, 1.32, 39.64], [0.1, 5.17, 39.64], [4.96, 3.25, 39.64], [0.49, 7.1, 39.64], [1.84, 4.59, 38.81], [3.62, 0.74, 38.81], [0.89, 1.58, 37.97], [4.56, 5.43, 37.97], [3.22, 2.92, 37.14], [2.23, 6.77, 37.15], [2.82, 4.84, 37.14], [2.63, 0.99, 37.14], [1.42, 4.64, 35.84], [4.03, 0.78, 35.84], [0.12, 6.7, 35.76], [5.33, 2.84, 35.75], [4.0, 4.93, 35.51], [1.45, 1.08, 35.51], [4.18, 2.72, 33.69], [1.28, 6.57, 33.69], [2.61, 0.96, 33.44], [2.85, 4.81, 33.44], [1.31, 3.02, 33.35], [4.15, 6.87, 33.35], [5.35, 2.77, 32.07], [0.1, 6.65, 32.04], [4.95, 4.74, 32.0], [0.46, 0.87, 32.04], [1.8, 6.14, 31.09], [3.58, 2.29, 31.28], [1.03, 3.12, 30.53], [4.56, 6.85, 30.34], [3.17, 4.52, 29.41], [2.13, 0.65, 29.47], [2.84, 6.52, 29.44], [2.72, 2.52, 29.49], [1.39, 6.24, 28.14], [4.37, 2.16, 28.66], [0.37, 0.65, 27.71], [0.06, 4.47, 28.82], [3.97, 6.77, 27.79], [1.56, 2.75, 27.97]], "largest_force_eV_per_A": 0.06}, "notes_on_the_results": {"warnings": ["Cu₃TaS₄'s bare levels, and so the dipole, are those of its partly filled plane, and may be far from a real surface's. So may the line-up, where the crystals hardly bond.", "In the slab of LaTaO₄, the elements' potentials have shifted from the bulk's by amounts that differ by 0.30 eV, and their mean places its edges."]}, "run_times": ["structure search with the learned potential PET-MAD and D3 (112 atoms): 309 s on 16 vCPUs (AMD EPYC).", "r²SCAN+rVV10 potentials and edges of a bulk crystal in our DFT code, 2 runs (8 to 24 atoms): 8 to 9 s each on 16 vCPUs (AMD EPYC).", "HSE06 band edges of a bulk crystal in our DFT code (8 atoms): 15 s on 16 vCPUs (AMD EPYC).", "HSE06 band edges of a bulk crystal in our DFT code (24 atoms): 14 s on 60 vCPUs (AMD EPYC).", "r²SCAN+rVV10 relaxation of a slab in our DFT code, 3 runs (40 to 112 atoms): 38 to 628 s each on 16 vCPUs (AMD EPYC).", "r²SCAN+rVV10 single point of a slab in our DFT code, 3 runs (40 to 112 atoms): 36 to 190 s each on 16 vCPUs (AMD EPYC, Intel Xeon)."]}